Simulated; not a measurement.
{"formula": "MgNiAl9", "space_group": "P6_3/mmc", "property": "Bader charges", "method": {"name": "r²SCAN, with Bader's analysis of the density", "program": "our DFT code", "known_error": "In our tests on over 100 crystals, our DFT code's and VASP's mean charges of an element differed by 0.01 e in the median, and by about 0.3 e at most, in perchlorates, where our DFT code's match a calculation with all the electrons."}, "notes": ["Sites are numbered by element in the order of the structure's list, and are given only where an element's atoms differ by 0.05 e or more.", "A Bader charge is not an oxidation state: in a salt it's usually smaller, and in an alloy it also counts how the atoms share the space.", "Our own script averages the atoms' charges, and gives any maximum of the density on a bond between two like atoms of a non-metal or metalloid to those atoms.", "Electrons between the atoms, as in an electride, count as an atom's unless the density has a maximum there."], "structure": {"cell": {"a": 7.5, "c": 7.73}, "sites": [["Mg", "2b", 0, 0, 0.25], ["Ni", "2c", "1/3", "2/3", 0.25], ["Al", "6h", 0.5264, 0.0528, 0.25], ["Al", "12k", 0.2044, 0.4088, 0.0243]], "relaxed_in": "r²SCAN", "starting_structure": "a guess, made by putting other elements into another crystal's structure, and relaxing or resizing it with learned potentials"}, "values": {"mean_charges_e": {"Mg": 1.36, "Ni": -4.39, "Al": 0.34}, "charges_of_unlike_sites_e": {"Al1": 0.52, "Al2": 0.25}, "mean_basin_volumes_Å3": {"Mg": 9.9, "Ni": 29.9, "Al": 16.5}}, "ground_state": {"method": "r²SCAN", "program": "our DFT code", "energy_above_hull_meV_per_atom": 48, "magnetic_order": "none"}, "run_times": {"this_property": ["Our DFT code, r²SCAN single point with Bader charges (22 atoms, 7×7×7 k-mesh): 21 s on 16 vCPUs (AMD EPYC)."]}}